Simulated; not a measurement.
{"title": "Ordered monolayers of R–NH₂ (R = octadecyl) on bare Cu(100)", "method": "Plane-wave PAW DFT in VASP 6.6.1, at 0 K with no vibrations. rev-vdW-DF2 relaxed the structures, and r²SCAN+rVV10, optB88-vdW and BEEF-vdW are single points on those. The three vdW-DFs use VASP's recommended PAW datasets at 500 eV, and r²SCAN+rVV10 harder ones at 600 eV. The single points have real-space projectors, a dipole correction and on a metal a finer mesh of k-points than the relaxations. Smearing is Gaussian, of 0.15 eV on a metal and otherwise 0.03, and energies are extrapolated to none. At each density, rigid molecules with extended chains were packed from random starts, the learned potential PET-MAD-S with D3 relaxed and varied the best of those, and DFT relaxed the lowest few. The free molecule is the lowest of up to four conformers, with its chain extended.", "known_errors": "This kind of calculation missed our marks against measured monolayers, each of which was compared at its measured density, or else at the one with the lowest energy per molecule. For 33 layers the change of work function was off by 0.5 to 0.6 eV (69 to 87%, by the functional), mostly too negative, which is about as poor as guessing one value. Only 8 of those were measured from a clean face, and there rev-vdW-DF2 was off by 0.4 eV (56%). The tilts of 22 were off by 23° (109%), mostly too large. The thicknesses of 13 were off by 18%, and the densities of 18 by 19%, both mostly too small. The energies are unchecked. A second, harder search of 55 random layers found a packing over 0.1 eV lower for 3 of them, by up to 0.3 eV (16%). It moved their changes of work function, which depend strongly on the packing, by about 0.14 eV (12%) on average, and by up to 1.6 eV. Finer k-points moved 16 layers' energies by at most 0.02 eV (0.3% on average). The layer is a perfect crystal with at most three molecules in its cell, on a flat face. So small a cell can space the heads unevenly, which overstates a layer's crowding. A real layer has disordered chains, domains and pinholes, and may rebuild the face, as thiolates do on Cu, Ag and Au by binding adatoms. The search started from the stated form of the head, with acidic protons free to move, so another form may be lower. No barrier to forming the layer, or to its falling apart, was calculated. The energies leave out the entropy that a gas loses on binding, and any solvent, so they don't by themselves say which density forms. ", "face": {"name": "bare Cu(100)", "made": "The slab was cut from the bulk crystal, with 4 atomic layers. The lowest 2 are held at the bulk's places. It keeps the lattice constants of r²SCAN+rVV10, and was relaxed again in each layer's own cell."}, "molecule": {"formula": "C₁₈H₃₉N", "smiles": "NCCCCCCCCCCCCCCCCCC", "R": "octadecyl"}, "equation": "R–NH₂ → RNH₂*", "notation": "* marks what is on the face, and a negative energy is downhill from the clean face and the gas. A tilt is from the face's normal, and the thickness runs from the clean face's highest atom to each molecule's highest, both other than H, and is averaged over the cell's molecules. The change of work function is that of the vacuum level over the face, against that under the slab.", "layers": [{"molecules_per_nm²": 5.26, "area_per_molecule_Å²": 19.0, "molecules_in_the_cell": 2, "k_points": "6×8", "energy_of_the_equation_per_molecule_eV": {"rev-vdW-DF2": -2.11, "r²SCAN+rVV10": -2.25, "optB88-vdW": -2.77, "BEEF-vdW": -1.48}, "energy_per_area_in_rev-vdW-DF2_eV_per_nm²": -11.1, "change_of_work_function_eV": {"rev-vdW-DF2": -2.17, "r²SCAN+rVV10": -2.21, "optB88-vdW": -2.17, "BEEF-vdW": -2.1}, "work_function_of_the_clean_slab_eV": {"rev-vdW-DF2": 4.82, "r²SCAN+rVV10": 4.67, "optB88-vdW": 4.83, "BEEF-vdW": 4.74}, "tilt_of_each_tail_degrees": [24, 23], "thickness_Å": 23.2, "gauche_bonds_within_the_cell's_tails": 0, "each_molecule's_bonds_to_the_face_Å": ["none", "N–Cu 2.08"], "packings_relaxed_with_the_potential": 78, "DFT's_other_packings_above_it_eV_per_molecule": [0.09, 0.13], "notes_on_the_results": {"doubts": ["Not every molecule has a bond to the face, going by distances."]}}, {"molecules_per_nm²": 4.51, "area_per_molecule_Å²": 22.2, "molecules_in_the_cell": 2, "k_points": "5×7", "energy_of_the_equation_per_molecule_eV": {"rev-vdW-DF2": -2.11, "r²SCAN+rVV10": -2.25, "optB88-vdW": -2.75, "BEEF-vdW": -1.49}, "energy_per_area_in_rev-vdW-DF2_eV_per_nm²": -9.5, "change_of_work_function_eV": {"rev-vdW-DF2": -2.66, "r²SCAN+rVV10": -2.73, "optB88-vdW": -2.67, "BEEF-vdW": -2.61}, "work_function_of_the_clean_slab_eV": {"rev-vdW-DF2": 4.81, "r²SCAN+rVV10": 4.65, "optB88-vdW": 4.83, "BEEF-vdW": 4.73}, "tilt_of_each_tail_degrees": [38, 38], "thickness_Å": 20.2, "gauche_bonds_within_the_cell's_tails": 0, "each_molecule's_bonds_to_the_face_Å": ["N–Cu 2.15", "N–Cu 2.19"], "packings_relaxed_with_the_potential": 80, "DFT's_other_packings_above_it_eV_per_molecule": [0.01, 0.04]}, {"molecules_per_nm²": 3.94, "area_per_molecule_Å²": 25.4, "molecules_in_the_cell": 1, "k_points": "8×9", "energy_of_the_equation_per_molecule_eV": {"rev-vdW-DF2": -2.18, "r²SCAN+rVV10": -2.37, "optB88-vdW": -2.83, "BEEF-vdW": -1.46}, "energy_per_area_in_rev-vdW-DF2_eV_per_nm²": -8.6, "change_of_work_function_eV": {"rev-vdW-DF2": -2.4, "r²SCAN+rVV10": -2.46, "optB88-vdW": -2.41, "BEEF-vdW": -2.36}, "work_function_of_the_clean_slab_eV": {"rev-vdW-DF2": 4.82, "r²SCAN+rVV10": 4.66, "optB88-vdW": 4.82, "BEEF-vdW": 4.73}, "tilt_of_each_tail_degrees": [48], "thickness_Å": 17.4, "gauche_bonds_within_the_cell's_tails": 0, "each_molecule's_bonds_to_the_face_Å": ["N–Cu 2.12"], "packings_relaxed_with_the_potential": 76, "DFT's_other_packings_above_it_eV_per_molecule": [0.0, 0.0]}], "between_the_densities": {"molecules_per_nm²_with_the_lowest_energy_per_molecule": {"rev-vdW-DF2": 3.94, "r²SCAN+rVV10": 3.94, "optB88-vdW": 3.94, "BEEF-vdW": 4.51}, "one_density_is_within_0.05_eV_of_the_lowest_in_every_method": true, "energy_of_each_added_molecule_eV": {"from 3.94 to 4.51 per nm²": {"rev-vdW-DF2": -1.6, "r²SCAN+rVV10": -1.4, "optB88-vdW": -2.2, "BEEF-vdW": -1.7}, "from 4.51 to 5.26 per nm²": {"rev-vdW-DF2": -2.2, "r²SCAN+rVV10": -2.2, "optB88-vdW": -2.9, "BEEF-vdW": -1.4}}, "note": "An added molecule's energy is a small difference between two layers, which magnifies their errors several times."}, "structure_of_one_layer": {"molecules_per_nm²": 4.51, "cell_Å": [[-7.552, 2.518, 0.0], [-2.518, -5.035, 0.0], [0.0, 0.0, 48.0]], "atoms_Å": ["Cu -6.29 -1.26 1.00 held", "Cu -5.04 0.00 2.78 held", "Cu -3.76 1.29 4.64", "Cu -5.09 -2.51 6.57", "Cu -6.29 1.26 1.00 held", "Cu -7.55 -2.52 2.78 held", "Cu -6.30 -1.26 4.68", "Cu -4.99 0.02 6.39", "Cu -3.78 -1.26 1.00 held", "Cu -2.52 0.00 2.78 held", "Cu -3.79 -3.76 4.63", "Cu -2.51 -2.52 6.39", "Cu -3.78 1.26 1.00 held", "Cu -5.04 -2.52 2.78 held", "Cu -3.80 -1.28 4.62", "Cu -2.51 -0.05 6.39", "Cu -1.26 -1.26 1.00 held", "Cu 0.00 0.00 2.78 held", "Cu -8.79 -1.25 4.63", "Cu -7.54 -0.02 6.61", "Cu -3.78 -3.78 1.00 held", "Cu -2.52 -2.52 2.78 held", "Cu -1.24 -1.27 4.63", "Cu -0.02 0.04 6.40", "Cu -8.81 -1.26 1.00 held", "Cu -7.55 0.00 2.78 held", "Cu -6.31 1.24 4.64", "Cu -7.62 -2.54 6.42", "N -4.86 -2.72 8.69", "C -5.76 -3.61 9.44", "C -5.28 -3.95 10.85", "C -5.99 -5.15 11.47", "C -5.39 -5.53 12.82", "C -5.96 -6.80 13.45", "C -5.33 -7.14 14.80", "C -5.87 -8.42 15.42", "C -5.25 -8.73 16.79", "C -5.78 -10.01 17.42", "C -5.17 -10.31 18.79", "C -5.70 -11.59 19.42", "C -5.09 -11.88 20.79", "C -5.61 -13.17 21.43", "C -5.01 -13.45 22.81", "C -5.54 -14.73 23.45", "C -4.96 -15.03 24.83", "C -5.50 -16.31 25.45", "C -4.95 -16.59 26.85", "H -4.78 -1.79 9.13", "H -3.91 -3.12 8.66", "H -5.86 -4.53 8.83", "H -6.77 -3.14 9.45", "H -4.20 -4.19 10.79", "H -5.36 -3.07 11.51", "H -5.91 -6.02 10.78", "H -7.07 -4.95 11.59", "H -5.51 -4.69 13.53", "H -4.29 -5.67 12.70", "H -5.81 -7.65 12.75", "H -7.06 -6.70 13.56", "H -5.49 -6.29 15.50", "H -4.24 -7.22 14.68", "H -5.69 -9.27 14.74", "H -6.97 -8.35 15.53", "H -4.15 -8.80 16.68", "H -5.43 -7.88 17.47", "H -6.88 -9.95 17.52", "H -5.59 -10.87 16.74", "H -4.07 -10.37 18.69", "H -5.37 -9.46 19.47", "H -6.80 -11.53 19.52", "H -5.50 -12.45 18.75", "H -5.28 -11.03 21.47", "H -3.98 -11.95 20.70", "H -5.41 -14.03 20.76", "H -6.72 -13.11 21.52", "H -5.21 -12.60 23.48", "H -3.91 -13.52 22.72", "H -6.65 -14.66 23.53", "H -5.35 -15.59 22.78", "H -5.16 -14.18 25.51", "H -3.85 -15.09 24.75", "H -6.61 -16.25 25.49", "H -5.28 -17.16 24.78", "H -5.22 -15.78 27.54", "H -3.85 -16.67 26.83", "H -5.35 -17.53 27.26", "N -7.22 0.37 8.74", "C -8.38 0.62 9.63", "C -8.85 -0.67 10.30", "C -8.03 -1.08 11.53", "C -8.58 -2.32 12.23", "C -7.92 -2.62 13.58", "C -8.48 -3.87 14.27", "C -7.86 -4.15 15.64", "C -8.40 -5.42 16.30", "C -7.78 -5.71 17.67", "C -8.31 -6.99 18.31", "C -7.69 -7.28 19.68", "C -8.21 -8.57 20.32", "C -7.60 -8.86 21.69", "C -8.12 -10.15 22.34", "C -7.51 -10.43 23.71", "C -8.04 -11.69 24.38", "C -7.42 -11.97 25.74", "C -8.00 -13.21 26.42", "H -6.68 1.24 8.57", "H -6.57 -0.31 9.14", "H -9.18 1.04 8.99", "H -8.14 1.37 10.40", "H -9.90 -0.52 10.63", "H -8.88 -1.48 9.54", "H -8.02 -0.23 12.24", "H -6.97 -1.25 11.25", "H -8.50 -3.19 11.56", "H -9.67 -2.18 12.40", "H -8.03 -1.75 14.25", "H -6.83 -2.75 13.43", "H -8.34 -4.75 13.61", "H -9.58 -3.75 14.38", "H -8.03 -3.28 16.30", "H -6.76 -4.24 15.53", "H -9.50 -5.34 16.40", "H -8.23 -6.28 15.63", "H -6.68 -5.78 17.57", "H -7.97 -4.85 18.35", "H -9.41 -6.93 18.41", "H -8.12 -7.85 17.64", "H -6.59 -7.35 19.58", "H -7.88 -6.43 20.36", "H -8.02 -9.43 19.64", "H -9.31 -8.51 20.42", "H -7.80 -8.01 22.37", "H -6.50 -8.92 21.60", "H -7.92 -11.00 21.66", "H -9.22 -10.09 22.43", "H -6.40 -10.50 23.61", "H -7.69 -9.56 24.37", "H -7.87 -12.56 23.71", "H -9.14 -11.61 24.49", "H -6.32 -12.09 25.62", "H -7.56 -11.09 26.39", "H -7.86 -14.11 25.80", "H -9.08 -13.09 26.60", "H -7.52 -13.41 27.40"]}, "run_times": ["rev-vdW-DF2 relaxation of a molecule in VASP, with the learned potential PET-MAD-S choosing the steps, 2 runs (58 atoms): 467 to 495 s each on 32 vCPUs (AMD EPYC).", "single points of a molecule in VASP, in rev-vdW-DF2, optB88-vdW, BEEF-vdW (58 atoms): 461 s on 32 vCPUs (AMD EPYC).", "single points of a molecule in VASP, in r²SCAN+rVV10 (58 atoms): 605 s on 32 vCPUs (AMD EPYC).", "search over packings with the learned potential PET-MAD-S and D3, 2 runs (140 to 144 atoms): 939 to 1,140 s each on 32 vCPUs (AMD EPYC).", "rev-vdW-DF2 relaxation in VASP, with the learned potential PET-MAD-S choosing the steps, 9 runs (74 to 144 atoms): 1,545 to 7,035 s each on 32 vCPUs (AMD EPYC, Intel Xeon).", "rev-vdW-DF2 relaxation in VASP, with the learned potential PET-MAD-S choosing the steps, 9 runs (16 to 28 atoms): 620 to 1,983 s each on 16 vCPUs (AMD EPYC).", "single points in VASP, in rev-vdW-DF2, optB88-vdW, BEEF-vdW, 6 runs (74 to 144 atoms): 1,521 to 5,970 s each on 32 vCPUs (AMD EPYC, Intel Xeon).", "single points in VASP, in rev-vdW-DF2, optB88-vdW, BEEF-vdW, 6 runs (16 to 28 atoms): 1,541 to 3,002 s each on 16 vCPUs (AMD EPYC, Intel Xeon).", "single points in VASP, in r²SCAN+rVV10, 6 runs (16 to 144 atoms): 1,419 to 5,454 s each on 32 vCPUs (AMD EPYC, Intel Xeon).", "single points in VASP, in rev-vdW-DF2, with spin, 3 runs (74 to 144 atoms): 1,113 to 1,522 s each on 32 vCPUs (AMD EPYC).", "search over packings with the learned potential PET-MAD-S and D3 (74 atoms): 524 s on 16 vCPUs (AMD EPYC)."]}